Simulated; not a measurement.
{"formula": "V12RhSn3", "space_group": "Pmmm", "property": "Bader charges", "method": {"name": "r²SCAN, with Bader's analysis of the density", "program": "our DFT code", "known_error": "In our tests on over 100 crystals, our DFT code's and VASP's mean charges of an element differed by 0.01 e in the median, and by about 0.3 e at most, in perchlorates, where our DFT code's match a calculation with all the electrons."}, "notes": ["Sites are numbered by element in the order of the structure's list, and are given only where an element's atoms differ by 0.05 e or more.", "A Bader charge is not an oxidation state: in a salt it's usually smaller, and in an alloy it also counts how the atoms share the space.", "Our own script averages the atoms' charges, and gives any maximum of the density on a bond between two like atoms of a non-metal or metalloid to those atoms.", "Electrons between the atoms, as in an electride, count as an atom's unless the density has a maximum there.", "The values leave out spin–orbit coupling.", "The remaining notes are on the crystal's structure and ground state.", "r²SCAN can give a metal moments that are too large, or that the real one lacks, and can choose the wrong order."], "caution": "The crystal's structure or ground state is in some doubt; see the notes after the results.", "structure": {"cell": {"a": 4.917, "b": 4.916, "c": 9.83}, "sites": [["V", "2m", 0, 0.2603, 0], ["V", "2n", 0, 0.2482, 0.5], ["V", "2s", 0.5, 0, 0.1148], ["V", "2s", 0.5, 0, 0.3691], ["V", "4x", 0.2541, 0.5, 0.2398], ["Rh", "1f", 0.5, 0.5, 0], ["Sn", "1h", 0.5, 0.5, 0.5], ["Sn", "2q", 0, 0, 0.2487]], "relaxed_in": "r²SCAN", "starting_structure": "a guess, made by putting other elements into a known structure and scaling its cell"}, "values": {"mean_charges_e": {"V": 0.47, "Rh": -1.93, "Sn": -1.24}, "charges_of_unlike_sites_e": {"V1": 0.51, "V2": 0.44, "V3": 0.52, "V4": 0.43, "V5": 0.47}, "mean_basin_volumes_Å3": {"V": 12.5, "Rh": 21.1, "Sn": 22.2}}, "ground_state": {"method": "r²SCAN", "program": "our DFT code", "energy_above_hull_meV_per_atom": 42, "magnetic_order": "antiferromagnetic"}, "notes_on_the_results": {"notes": ["The remaining notes are on the crystal's structure and ground state.", "In its magnetic order, a distortion shifts atoms by up to 0.02 Å, which is averaged out in the structure that is given."]}, "run_times": {"this_property": ["Our DFT code, r²SCAN single point with Bader charges (32 atoms, 192 k-points, spin-polarised): 7.8 min on 16 vCPUs (AMD EPYC)."]}}